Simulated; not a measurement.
{"formula": "BiAu3O6", "space_group": "C2/m", "property": "effective masses", "method": {"name": "r²SCAN without spin–orbit coupling or phonons, as the bare bands' conductivity masses, averaged over each edge's carriers at 300 K", "program": "The DFT code and BoltzTraP2 26.3.1", "known_error": "We have no test on the edges of a gap that may lie between d levels, whose masses depend strongly on the functional."}, "notes": ["A carrier's mass is the harmonic mean over directions.", "The distance to the next band is the least at one k-point, among the states within 0.1 eV of the edge.", "Coordinates of k are in the reciprocal axes of the conventional cell."], "caution": "Some of these results are doubtful; see the notes after them.", "values": {"electron_mass_mₑ": 0.9, "electron_masses_by_direction_mₑ": {"at 7° from [10−1]": 0.54, "along b": 0.95, "at 28° from the normal to the ab plane": 2.3}, "electron_density_of_states_mass_mₑ": 1.0, "effective_density_of_conduction_states_at_300_K_per_cm3": 2.6e+19, "conduction_bottom_at": "zone-boundary point k = (0, 0, 0.5)", "distance_to_the_next_conduction_band_eV": 0.9, "hole_mass_mₑ": 1.4, "hole_masses_by_direction_mₑ": {"at 8° from [101]": 0.8, "along b": 1.3, "at 26° from c": 7.2}, "hole_density_of_states_mass_mₑ": 2.0, "effective_density_of_valence_states_at_300_K_per_cm3": 6.9e+19, "valence_top_at": "zone-boundary point k = (1, 0, −0.5)", "distance_to_the_next_valence_band_eV": 0.77}, "structure": {"cell": {"a": 10.255, "b": 6.961, "c": 4.102, "beta": 94.91}, "sites": [["Bi", "2a", 0, 0, 0], ["Au", "2b", 0, 0.5, 0], ["Au", "4f", 0.25, 0.25, 0.5], ["O", "4i", 0.1521, 0, 0.555], ["O", "8j", 0.1233, 0.286, 0.1115]], "relaxed_in": "r²SCAN", "starting_structure": "a guess, made by putting other elements into another crystal's structure, and relaxing or resizing it with learned potentials"}, "ground_state": {"method": "r²SCAN", "program": "dft", "energy_above_hull_meV_per_atom": 0, "magnetic_order": "none"}, "notes_on_the_results": {"notes": ["The gap of these bands, 0.40 eV, is well under HSE06's with spin–orbit coupling, 1.37, so their edges may be other states than the real ones, or have other shapes.", "The remaining notes are on the crystal's structure and ground state.", "The crystal's relaxation began in space group P-1 with 10 atoms in the primitive cell, and ended within 0.03 Å of the higher symmetry of space group C2/m.", "In r²SCAN, a gap as narrow as this crystal's is often half the real one, or less."]}, "run_times": {"this_property": ["r²SCAN single point with band energies, 5 runs (10 atoms, 160 k-points): from 9 s (bands at 263 k-points) to 11 s (bands at 320 k-points) on 16 vCPUs (AMD EPYC), summing to 52 s.", "BoltzTraP2, band interpolation and Boltzmann transport (10 atoms, 2 bands, 692 irreducible k-points): 17 s on 4 vCPUs (AMD EPYC).", "Together these used 15 vCPU-minutes."]}}